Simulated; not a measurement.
{"series": "Paramagnetic defects on a site of Ti in rutile TiO₂, at the charge +3", "what_changes": "what is there (a small v is a vacancy)", "about": "These values are gathered from the members' own records, and the series may have further members that aren't given here. A pair of members is compared in the methods that have both. The methods disagree on it if two put it in opposite orders, each by more than any stated margin, and it's otherwise too close to tell if one is within that margin. Signs are counted likewise. A percentage is null where the mean size is within the margin. Agreement between methods doesn't show that they're right.", "quantities": [{"quantity": "the principal hyperfine coupling of ¹⁷O, for the shell and along the axis where it's largest in HSE06, in MHz", "methods_and_checks": ["These are calculated by DFT in VASP, in HSE06, a dielectric-dependent PBE0, r²SCAN and PBEsol, all at HSE06's static structure, with no spin–orbit coupling. Even in the hybrids, a small isotropic part can be off by tens of per cent or more for that reason, as each record's tests on radicals show. Each cell has one k-point. For the same spin density a coupling goes as 1/S. Against measured couplings, HSE06's median error in size was 7% for nuclei other than transition-metal guests' own, which passed our check, and 39% for those, which missed it: d³ and d⁵ ions were too small, and the d⁷ and d⁸ ions of Co, Ni and Cu too large."], "members": [{"member": "Ir_Ti, S = 1", "note": "another state is close; has opposed spins; its own record has a further note; the PAW file's error in its metal's a is large. The energy changes little in HSE06 as the spin is shared otherwise among its atoms, so a real centre may share it otherwise, or show an average.", "HSE06": 68.2, "DD-PBE0": 36.9, "r²SCAN": 30.4, "PBEsol": 13.5}, {"member": "Os_Ti, S = 1/2", "note": "the PAW file's error in its metal's a is large", "HSE06": -32.2, "DD-PBE0": -30.4, "r²SCAN": -35.5, "PBEsol": -27.3}, {"member": "Ru_Ti, S = 1/2", "HSE06": -35.7, "DD-PBE0": -33.2, "r²SCAN": -37.6, "PBEsol": -29.6}], "agreement": {"margin": 1.0, "all methods": {"on_each_member's_sign": {"agree": 3, "disagree": 0}, "on_each_pair's_order": {"agree": 3, "disagree": 0}}, "DD-PBE0 against HSE06": {"on_each_member's_sign": {"agree": 3, "disagree": 0}, "on_each_pair's_order": {"agree": 3, "disagree": 0}, "mean_difference": -9.0, "mean_absolute_difference_as_percent_of_the_mean_size": 26.2, "mean_absolute_difference_in_changes_between_members_as_percent_of_their_mean_size": 32.5}, "r²SCAN against HSE06": {"on_each_member's_sign": {"agree": 3, "disagree": 0}, "on_each_pair's_order": {"agree": 3, "disagree": 0}, "mean_difference": -14.3, "mean_absolute_difference_as_percent_of_the_mean_size": 31.6, "mean_absolute_difference_in_changes_between_members_as_percent_of_their_mean_size": 34.6}, "PBEsol against HSE06": {"on_each_member's_sign": {"agree": 3, "disagree": 0}, "on_each_pair's_order": {"agree": 3, "disagree": 0}, "mean_difference": -14.6, "mean_absolute_difference_as_percent_of_the_mean_size": 48.3, "mean_absolute_difference_in_changes_between_members_as_percent_of_their_mean_size": 58.5}}}, {"quantity": "the principal hyperfine coupling of ⁴⁷Ti, for the shell and along the axis where it's largest in HSE06, in MHz", "methods_and_checks": ["These are calculated by DFT in VASP, in HSE06, a dielectric-dependent PBE0, r²SCAN and PBEsol, all at HSE06's static structure, with no spin–orbit coupling. Even in the hybrids, a small isotropic part can be off by tens of per cent or more for that reason, as each record's tests on radicals show. Each cell has one k-point. For the same spin density a coupling goes as 1/S. Against measured couplings, HSE06's median error in size was 7% for nuclei other than transition-metal guests' own, which passed our check, and 39% for those, which missed it: d³ and d⁵ ions were too small, and the d⁷ and d⁸ ions of Co, Ni and Cu too large."], "members": [{"member": "Ir_Ti, S = 1", "note": "another state is close; has opposed spins; its own record has a further note; the PAW file's error in its metal's a is large. The energy changes little in HSE06 as the spin is shared otherwise among its atoms, so a real centre may share it otherwise, or show an average.", "HSE06": -6.67, "DD-PBE0": -7.04, "r²SCAN": -7.56, "PBEsol": -7.32}, {"member": "Os_Ti, S = 1/2", "note": "the PAW file's error in its metal's a is large", "HSE06": -15.6, "DD-PBE0": -16.0, "r²SCAN": -17.3, "PBEsol": -16.7}, {"member": "Ru_Ti, S = 1/2", "HSE06": -13.2, "DD-PBE0": -13.6, "r²SCAN": -15.2, "PBEsol": -14.2}], "agreement": {"margin": 1.0, "all methods": {"on_each_member's_sign": {"agree": 3, "disagree": 0}, "on_each_pair's_order": {"agree": 3, "disagree": 0}}, "DD-PBE0 against HSE06": {"on_each_member's_sign": {"agree": 3, "disagree": 0}, "on_each_pair's_order": {"agree": 3, "disagree": 0}, "mean_difference": -0.39, "mean_absolute_difference_as_percent_of_the_mean_size": 3.3, "mean_absolute_difference_in_changes_between_members_as_percent_of_their_mean_size": 0.3}, "r²SCAN against HSE06": {"on_each_member's_sign": {"agree": 3, "disagree": 0}, "on_each_pair's_order": {"agree": 3, "disagree": 0}, "mean_difference": -1.53, "mean_absolute_difference_as_percent_of_the_mean_size": 12.9, "mean_absolute_difference_in_changes_between_members_as_percent_of_their_mean_size": 12.4}, "PBEsol against HSE06": {"on_each_member's_sign": {"agree": 3, "disagree": 0}, "on_each_pair's_order": {"agree": 3, "disagree": 0}, "mean_difference": -0.917, "mean_absolute_difference_as_percent_of_the_mean_size": 7.8, "mean_absolute_difference_in_changes_between_members_as_percent_of_their_mean_size": 5.0}}}]}